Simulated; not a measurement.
{"formula": "Y5Ge3S", "space_group": "P6_3/mcm", "property": "Bader charges", "method": {"name": "r²SCAN, with Bader's analysis of the density", "program": "our DFT code", "known_error": "In our tests on over 100 crystals, our DFT code's and VASP's mean charges of an element differed by 0.01 e in the median, and by about 0.3 e at most, in perchlorates, where our DFT code's match a calculation with all the electrons."}, "notes": ["Sites are numbered by element in the order of the structure's list, and are given only where an element's atoms differ by 0.05 e or more.", "A Bader charge is not an oxidation state: in a salt it's usually smaller, and in an alloy it also counts how the atoms share the space.", "Our own script averages the atoms' charges, and gives any maximum of the density on a bond between two like atoms of a non-metal or metalloid to those atoms.", "Electrons between the atoms, as in an electride, count as an atom's unless the density has a maximum there."], "caution": "The crystal's structure or ground state is in some doubt; see the notes after the results.", "values": {"mean_charges_e": {"Y": 1.6, "Ge": -2.16, "S": -1.53}, "charges_of_unlike_sites_e": {"Y1": 1.49, "Y2": 1.68}, "mean_basin_volumes_Å3": {"Y": 16.7, "Ge": 34.9, "S": 23.2}}, "structure": {"cell": {"a": 8.603, "c": 6.602}, "sites": [["Y", "4d", "1/3", "2/3", 0], ["Y", "6g", 0.2517, 0, 0.25], ["Ge", "6g", 0.6027, 0, 0.25], ["S", "2b", 0, 0, 0]], "relaxed_in": "r²SCAN", "starting_structure": "a guess, made by putting other elements into a known structure and scaling its cell"}, "ground_state": {"method": "r²SCAN", "program": "our DFT code", "energy_above_hull_meV_per_atom": 21, "magnetic_order": "ferromagnetic", "kind_of_order_is_decided_in_this_method": false}, "notes_on_the_results": {"notes": ["The remaining notes are on the crystal's structure and ground state.", "The magnetic order is undecided, since the lowest states are too close to rank with confidence. DFT often gives a metal weak moments that the real one lacks, so this one's may not be real."]}, "run_times": {"this_property": ["Our DFT code, r²SCAN single point with Bader charges (18 atoms, 288 k-points, spin-polarised): 40 s on 16 vCPUs (AMD EPYC)."]}}